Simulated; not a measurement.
{"formula": "Ra3CdSi2O8", "space_group": "P-3m1", "property": "band gap", "method": {"name": "HSE06, without phonons or spin–orbit coupling, but for the values that name the coupling", "program": "dft", "known_error": "In our tests on crystals other than halides to which it gave 4 to 6 eV, HSE06 missed 14 measured band gaps by 0.4 eV on average, nearly always too narrow, and 28 edges of absorption by as much, either way."}, "notes": ["The change that spin–orbit coupling makes to the gap is from HSE06 made self-consistent with it.", "The remaining notes are on the crystal's structure and ground state.", "Nearly all the compounds of Ra from which the hull is built are copies of like elements' compounds, so a missing competing phase is likelier than usual."], "structure": {"cell": {"a": 5.828, "c": 7.553}, "sites": [["Ra", "1a", 0, 0, 0], ["Ra", "2d", "1/3", "2/3", 0.3249], ["Cd", "1b", 0, 0, 0.5], ["Si", "2d", "1/3", "2/3", 0.7696], ["O", "2d", "1/3", "2/3", 0.9818], ["O", "6i", 0.1809, 0.8191, 0.6893]], "relaxed_in": "r²SCAN", "starting_structure": "a guess, made by putting other elements into another crystal's structure, with its cell estimated from like compounds, by learned potentials and a fit to DFT's volumes"}, "values": {"band_gap_eV": 4.97, "gap_type": "indirect", "valence_top_at": "K", "conduction_bottom_at": "Γ", "least_direct_gap_eV": 5.13, "least_direct_gap_at": "Γ", "band_gap_with_spin_orbit_eV": 4.96, "least_direct_gap_with_spin_orbit_eV": 5.04}, "ground_state": {"method": "r²SCAN", "program": "dft", "energy_above_hull_meV_per_atom": 1, "band_gap_eV": 4.03, "band_gap_with_spin_orbit_eV": 4.03, "magnetic_order": "none"}, "run_times": {"this_property": ["HSE06 single point with band energies (14 atoms, 36 k-points, bands at 4 k-points): 56 s on 16 vCPUs (Intel Xeon).", "HSE06 single point (14 atoms, 18 k-points): 15 s on 16 vCPUs (Intel Xeon).", "HSE06+SOC single point (14 atoms, 18 k-points): 3.7 min on 32 vCPUs (Intel Xeon).", "Together these used 2.3 vCPU-hours."]}}